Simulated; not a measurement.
{"formula": "CdAlI4", "space_group": "P-1", "property": "Bader charges", "method": {"name": "r²SCAN+rVV10, with Bader's analysis of the density", "program": "our DFT code", "known_error": "In our tests on over 100 crystals, our DFT code's and VASP's mean charges of an element differed by 0.01 e in the median, and by about 0.3 e at most, in perchlorates, where our DFT code's match a calculation with all the electrons."}, "notes": ["Sites are numbered by element in the order of the structure's list, and are given only where an element's atoms differ by 0.05 e or more.", "A Bader charge is not an oxidation state: in a salt it's usually smaller, and in an alloy it also counts how the atoms share the space.", "Our own script averages the atoms' charges, and gives any maximum of the density on a bond between two like atoms of a non-metal or metalloid to those atoms.", "The values leave out spin–orbit coupling.", "The remaining notes are on the crystal's structure and ground state.", "The gap of a halide in r²SCAN+rVV10 is typically 25 to 35% too narrow, by our tests."], "structure": {"cell": {"a": 7.273, "b": 7.275, "c": 10.477, "alpha": 76.38, "beta": 83.13, "gamma": 59.89}, "sites": [["Cd", "2i", 0.0022, 0.4547, 0.1311], ["Al", "2i", 0.3334, 0.7544, 0.2324], ["I", "2i", 0.0135, 0.7049, 0.3229], ["I", "2i", 0.3138, 0.0595, 0.3266], ["I", "2i", 0.3287, 0.5972, 0.6768], ["I", "2i", 0.3343, 0.8384, 0.9878]], "relaxed_in": "r²SCAN+rVV10", "starting_structure": "a guess, made by putting other elements into another crystal's structure, and relaxing or resizing it with learned potentials"}, "values": {"mean_charges_e": {"Cd": 0.53, "Al": 2.19, "I": -0.68}, "charges_of_unlike_sites_e": {"I1": -0.66, "I2": -0.66, "I3": -0.66, "I4": -0.74}, "mean_basin_volumes_Å3": {"Cd": 28.1, "Al": 6.7, "I": 49.4}}, "ground_state": {"method": "r²SCAN+rVV10", "program": "our DFT code", "energy_above_hull_meV_per_atom": 11, "magnetic_order": "none"}, "run_times": {"this_property": ["Our DFT code, r²SCAN+rVV10 single point with Bader charges (12 atoms, 75 k-points): 27 s on 16 vCPUs (Intel Xeon)."]}}